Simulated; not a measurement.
{"series": "Adsorption of the compounds MCl4 on Si(100)-(2×1), with one Br on each dimer atom, beyond DFT", "what_changes": "the central atom M", "about": "These values are gathered from the members' own records, and the series may have further members that aren't given here. A pair of members is compared in the methods that have both. The methods disagree on it if two put it in opposite orders, each by more than any stated margin, and it's otherwise too close to tell if one is within that margin. Signs are counted likewise. A percentage is null where the mean size is within the margin. Agreement between methods doesn't show that they're right.", "quantities": [{"quantity": "adsorption energy, in eV", "methods_and_checks": ["Plane-wave PAW DFT, with one adsorbate in a periodic slab's cell. A learned potential proposed the poses, r²SCAN+rVV10 relaxed the best, and the other functionals took its lowest structure, which they relaxed again on metals and left as it was elsewhere, so another form may be lower in them. Each value is for the lowest structure found in which the adsorbate stays whole, counted from the clean slab and the free adsorbate, and is negative for binding. A member that reacted in every start, or in effect in its lowest structure, is missing. Reactions weren't searched for and no barrier was calculated, so a member with no remark on a lower product may be only metastable too. Members can also differ in their cell, as each one's coverage shows, and unlike surfaces in their slab's thickness and in how fully they're ended. The methods beyond DFT are single points on r²SCAN+rVV10's structures. The RPA takes the whole slab and PBEsol's orbitals, and rSE adds renormalised single excitations. A CCSD(T)-corrected value is RPA+rSE's on the slab, or failing that r²SCAN+rVV10's, plus CCSD(T)'s difference from it on a capped cluster."], "members": [{"member": "SiCl4", "note": "0.8 per nm²; no bond to the surface; in r²SCAN+rVV10 its class is unchecked against measurements; in CCSD(T) its class is unchecked against measurements", "CCSD(T)-corrected": -0.31, "RPA+rSE": -0.3, "RPA": -0.25, "r²SCAN+rVV10": -0.31, "rev-vdW-DF2": -0.27, "RPBE-D3": -0.28, "HSE06-D3": -0.39, "ωB97M-V": -0.35}, {"member": "HfCl4", "note": "0.8 per nm²; no bond to the surface; in r²SCAN+rVV10 its class is unchecked against measurements; in CCSD(T) its class is unchecked against measurements", "CCSD(T)-corrected": -0.38, "RPA+rSE": -0.37, "RPA": -0.31, "r²SCAN+rVV10": -0.37, "rev-vdW-DF2": -0.31, "RPBE-D3": -0.32, "HSE06-D3": -0.49, "ωB97M-V": -0.42}], "agreement": {"margin": 0.05, "all methods": {"on_each_member's_sign": {"agree": 2, "disagree": 0}, "on_each_pair's_order": {"agree": 0, "disagree": 0, "too_close_to_tell": 1}}, "RPA+rSE against CCSD(T)-corrected": {"on_each_member's_sign": {"agree": 2, "disagree": 0}, "on_each_pair's_order": {"agree": 1, "disagree": 0}, "mean_difference": 0.01, "mean_absolute_difference_as_percent_of_the_mean_size": 2.9, "mean_absolute_difference_in_changes_between_members_as_percent_of_their_mean_size": 0.0}, "RPA against CCSD(T)-corrected": {"on_each_member's_sign": {"agree": 2, "disagree": 0}, "on_each_pair's_order": {"agree": 1, "disagree": 0}, "mean_difference": 0.065, "mean_absolute_difference_as_percent_of_the_mean_size": 18.8, "mean_absolute_difference_in_changes_between_members_as_percent_of_their_mean_size": 14.3}, "r²SCAN+rVV10 against CCSD(T)-corrected": {"on_each_member's_sign": {"agree": 2, "disagree": 0}, "on_each_pair's_order": {"agree": 1, "disagree": 0}, "mean_difference": 0.005, "mean_absolute_difference_as_percent_of_the_mean_size": 1.4, "mean_absolute_difference_in_changes_between_members_as_percent_of_their_mean_size": 14.3}, "rev-vdW-DF2 against CCSD(T)-corrected": {"on_each_member's_sign": {"agree": 2, "disagree": 0}, "on_each_pair's_order": {"agree": 0, "disagree": 0, "too_close_to_tell": 1}, "mean_difference": 0.055, "mean_absolute_difference_as_percent_of_the_mean_size": 15.9, "mean_absolute_difference_in_changes_between_members_as_percent_of_their_mean_size": 42.9}, "RPBE-D3 against CCSD(T)-corrected": {"on_each_member's_sign": {"agree": 2, "disagree": 0}, "on_each_pair's_order": {"agree": 0, "disagree": 0, "too_close_to_tell": 1}, "mean_difference": 0.045, "mean_absolute_difference_as_percent_of_the_mean_size": 13.0, "mean_absolute_difference_in_changes_between_members_as_percent_of_their_mean_size": 42.9}, "HSE06-D3 against CCSD(T)-corrected": {"on_each_member's_sign": {"agree": 2, "disagree": 0}, "on_each_pair's_order": {"agree": 1, "disagree": 0}, "mean_difference": -0.095, "mean_absolute_difference_as_percent_of_the_mean_size": 27.5, "mean_absolute_difference_in_changes_between_members_as_percent_of_their_mean_size": 42.9}, "ωB97M-V against CCSD(T)-corrected": {"on_each_member's_sign": {"agree": 2, "disagree": 0}, "on_each_pair's_order": {"agree": 1, "disagree": 0}, "mean_difference": -0.04, "mean_absolute_difference_as_percent_of_the_mean_size": 11.6, "mean_absolute_difference_in_changes_between_members_as_percent_of_their_mean_size": 0.0}}}]}